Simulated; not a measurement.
{"series": "Selective deposition: HfCl₄ [hafnium tetrachloride] on a layer of IMe [1,3-dimethylimidazol-2-ylidene] on each surface", "what_changes": "the surface", "about": "These values are gathered from the members' own records, and the series may have further members that aren't given here. A pair of members is compared in the methods that have both. The methods disagree on it if two put it in opposite orders, each by more than any stated margin, and it's otherwise too close to tell if one is within that margin. Signs are counted likewise. A percentage is null where the mean size is within the margin. Agreement between methods doesn't show that they're right.", "quantities": [{"quantity": "the whole precursor's adsorption energy on the full layer, in eV", "methods_and_checks": ["Plane-wave PAW DFT on slabs in the DFT code. Learned potentials proposed the structures, r²SCAN+rVV10 converged them, and any other method is a single point on those. Energies have no zero-point terms. Each member has the fastest of its searched reactions, by transition-state theory at 250 °C and 10 Pa, so the sort can change along the series. A product can fall back until its by-product leaves, or until a further step uses it up, which is assumed to take a second. An H atom that splits off an arriving molecule on a metal is assumed not to return. The layer is one packing in a small periodic cell, on an ideal slab, and a missing molecule repeats in every cell. A real layer has a range of gaps, and boundaries and dirt, and can spread aside to make room. A co-reactant can also change it, as by hydrolysing a silane's remaining ligands. So these numbers don't say whether a real film grows. No barrier in a layer has been checked against a measurement. Forty cases on layers were searched again, from another seed and with twice the effort. In r²SCAN+rVV10, 76 bound states moved by 0.06 eV on average (5% of the binding), and three were lower by 0.2 to 0.9 eV. 126 reactions' tops moved by 0.15 eV (13% of their mean distance from the gas's level): 12 were lower by 0.2 to 1.3 eV, and 14 higher by 0.2 to 1.0. So the fastest rate at 250 °C moved over a hundredfold on 17 of 75 faces. Both searches share their potentials and their rules for sites, and can miss the same path. These are calculated steps on ideal slabs, and no forecast of whether or where a film grows, even where the methods agree. A rule that we built on such steps called 22 of 50 published cases of selective deposition rightly (44%), where always saying “no selectivity” gets 25."], "members": [{"member": "amorphous HfO₂ with 6.7 OH per nm²", "r²SCAN+rVV10": -3.28, "rev-vdW-DF2": -2.82, "optB88-vdW": -3.06, "HSE06-D3(BJ)": -3.48, "ωB97M-V": -3.44}, {"member": "amorphous SiO₂ with 4.1 OH per nm²", "r²SCAN+rVV10": -2.37, "rev-vdW-DF2": -1.97, "optB88-vdW": -2.23, "HSE06-D3(BJ)": -2.41, "ωB97M-V": -2.52}, {"member": "bare Ru(0001)", "r²SCAN+rVV10": -0.51, "rev-vdW-DF2": -0.46, "optB88-vdW": -0.63}, {"member": "bare W(110)", "r²SCAN+rVV10": -0.83, "rev-vdW-DF2": -0.59, "optB88-vdW": -0.72}]}, {"quantity": "the energy of the fastest reaction's top on the full layer, from the reactants, in eV", "methods_and_checks": ["Plane-wave PAW DFT on slabs in the DFT code. Learned potentials proposed the structures, r²SCAN+rVV10 converged them, and any other method is a single point on those. Energies have no zero-point terms. Each member has the fastest of its searched reactions, by transition-state theory at 250 °C and 10 Pa, so the sort can change along the series. A product can fall back until its by-product leaves, or until a further step uses it up, which is assumed to take a second. An H atom that splits off an arriving molecule on a metal is assumed not to return. The layer is one packing in a small periodic cell, on an ideal slab, and a missing molecule repeats in every cell. A real layer has a range of gaps, and boundaries and dirt, and can spread aside to make room. A co-reactant can also change it, as by hydrolysing a silane's remaining ligands. So these numbers don't say whether a real film grows. No barrier in a layer has been checked against a measurement. Forty cases on layers were searched again, from another seed and with twice the effort. In r²SCAN+rVV10, 76 bound states moved by 0.06 eV on average (5% of the binding), and three were lower by 0.2 to 0.9 eV. 126 reactions' tops moved by 0.15 eV (13% of their mean distance from the gas's level): 12 were lower by 0.2 to 1.3 eV, and 14 higher by 0.2 to 1.0. So the fastest rate at 250 °C moved over a hundredfold on 17 of 75 faces. Both searches share their potentials and their rules for sites, and can miss the same path. These are calculated steps on ideal slabs, and no forecast of whether or where a film grows, even where the methods agree. A rule that we built on such steps called 22 of 50 published cases of selective deposition rightly (44%), where always saying “no selectivity” gets 25."], "members": [{"member": "amorphous HfO₂ with 6.7 OH per nm²", "note": "O–H* + HfCl₄ → O–HfCl₃* + HCl. Its top is a constrained structure, and no saddle. Somewhere on its path other bonds changed too, or an inhibitor was pushed up. Its products apart lie higher still.", "r²SCAN+rVV10": -1.86, "rev-vdW-DF2": -1.48, "optB88-vdW": -1.68, "HSE06-D3(BJ)": -2.02, "ωB97M-V": -1.8}, {"member": "amorphous SiO₂ with 4.1 OH per nm²", "note": "O–H* + HfCl₄ → O–HfCl₃* + HCl.", "r²SCAN+rVV10": -1.54, "rev-vdW-DF2": -1.2, "optB88-vdW": -1.44, "HSE06-D3(BJ)": -1.54, "ωB97M-V": -1.61}, {"member": "bare Ru(0001)", "note": "HfCl₄ → HfCl₃* + Cl*.", "r²SCAN+rVV10": 1.24, "rev-vdW-DF2": 1.52, "optB88-vdW": 1.41}, {"member": "bare W(110)", "note": "HfCl₄ → HfCl₃* + Cl*. Its top is a constrained structure, and no saddle. Somewhere on its path inhibitors have moved across the face, with no barrier calculated for that.", "r²SCAN+rVV10": -0.23, "rev-vdW-DF2": 0.12, "optB88-vdW": -0.05}]}, {"quantity": "the whole precursor's adsorption energy on the layer with one molecule missing, in eV", "methods_and_checks": ["Plane-wave PAW DFT on slabs in the DFT code. Learned potentials proposed the structures, r²SCAN+rVV10 converged them, and any other method is a single point on those. Energies have no zero-point terms. Each member has the fastest of its searched reactions, by transition-state theory at 250 °C and 10 Pa, so the sort can change along the series. A product can fall back until its by-product leaves, or until a further step uses it up, which is assumed to take a second. An H atom that splits off an arriving molecule on a metal is assumed not to return. The layer is one packing in a small periodic cell, on an ideal slab, and a missing molecule repeats in every cell. A real layer has a range of gaps, and boundaries and dirt, and can spread aside to make room. A co-reactant can also change it, as by hydrolysing a silane's remaining ligands. So these numbers don't say whether a real film grows. No barrier in a layer has been checked against a measurement. Forty cases on layers were searched again, from another seed and with twice the effort. In r²SCAN+rVV10, 76 bound states moved by 0.06 eV on average (5% of the binding), and three were lower by 0.2 to 0.9 eV. 126 reactions' tops moved by 0.15 eV (13% of their mean distance from the gas's level): 12 were lower by 0.2 to 1.3 eV, and 14 higher by 0.2 to 1.0. So the fastest rate at 250 °C moved over a hundredfold on 17 of 75 faces. Both searches share their potentials and their rules for sites, and can miss the same path. These are calculated steps on ideal slabs, and no forecast of whether or where a film grows, even where the methods agree. A rule that we built on such steps called 22 of 50 published cases of selective deposition rightly (44%), where always saying “no selectivity” gets 25."], "members": [{"member": "bare Ru(0001)", "r²SCAN+rVV10": -1.59, "rev-vdW-DF2": -1.0, "optB88-vdW": -0.96}, {"member": "bare W(110)", "note": "The full layer's own pose binds less well without the missing molecule.", "r²SCAN+rVV10": -0.66, "rev-vdW-DF2": -0.58, "optB88-vdW": -0.77}]}, {"quantity": "the energy of the fastest reaction's top on the layer with one molecule missing, from the reactants, in eV", "methods_and_checks": ["Plane-wave PAW DFT on slabs in the DFT code. Learned potentials proposed the structures, r²SCAN+rVV10 converged them, and any other method is a single point on those. Energies have no zero-point terms. Each member has the fastest of its searched reactions, by transition-state theory at 250 °C and 10 Pa, so the sort can change along the series. A product can fall back until its by-product leaves, or until a further step uses it up, which is assumed to take a second. An H atom that splits off an arriving molecule on a metal is assumed not to return. The layer is one packing in a small periodic cell, on an ideal slab, and a missing molecule repeats in every cell. A real layer has a range of gaps, and boundaries and dirt, and can spread aside to make room. A co-reactant can also change it, as by hydrolysing a silane's remaining ligands. So these numbers don't say whether a real film grows. No barrier in a layer has been checked against a measurement. Forty cases on layers were searched again, from another seed and with twice the effort. In r²SCAN+rVV10, 76 bound states moved by 0.06 eV on average (5% of the binding), and three were lower by 0.2 to 0.9 eV. 126 reactions' tops moved by 0.15 eV (13% of their mean distance from the gas's level): 12 were lower by 0.2 to 1.3 eV, and 14 higher by 0.2 to 1.0. So the fastest rate at 250 °C moved over a hundredfold on 17 of 75 faces. Both searches share their potentials and their rules for sites, and can miss the same path. These are calculated steps on ideal slabs, and no forecast of whether or where a film grows, even where the methods agree. A rule that we built on such steps called 22 of 50 published cases of selective deposition rightly (44%), where always saying “no selectivity” gets 25."], "members": [{"member": "bare Ru(0001)", "note": "No attack on the inhibitor was searched, since none of the usual sorts suits it and this precursor. The products of scission of its Hf–Cl bond didn't keep their bonds as DFT relaxed them."}, {"member": "bare W(110)", "note": "HfCl₄ → HfCl₃* + Cl*.", "r²SCAN+rVV10": -2.47, "rev-vdW-DF2": -2.09, "optB88-vdW": -2.2}]}]}